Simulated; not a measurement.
{"material": "amorphous Si₈₃Y₁₂La₅ oxynitride with 28% N", "family": "silicate, aluminate and oxynitride glasses", "design": {"Al": 0, "Mg": 0, "Sr": 0, "La": 5, "Y": 12, "Sc": 0, "Ta": 0, "Ti": 0, "nitrogen": 28}, "nominal_atomic_percent": {"Si": 30.97, "Y": 4.48, "La": 1.87, "O": 45.13, "N": 17.55}, "method": "One small cell of this glass, which a learned potential quenched from the melt. r²SCAN in the DFT code relaxed the atoms without spin, in a cell whose volume the potential had set, and HSE06 was run on the result. A gap lies between a cell's highest filled and lowest empty levels at Γ, so tail and defect states count. The formation energy is from the elements' crystals and O₂ and N₂ molecules, with no correction. The quench is many orders of magnitude faster than any real melt's, and the glass has no hydrogen or pores, so a deposited film may be denser or lighter. This composition may crystallise, unmix or lose nitrogen when it is really melted.", "check_against_measurements": "None of these values has been checked against measurements.", "atoms_in_the_cell": {"La": 2, "N": 14, "O": 36, "Si": 24, "Y": 4}, "shows_crystalline_order": false, "formation_energy_ev_per_atom": -2.458, "r2scan_gap_ev": 3.154, "hse06_gap_ev": 4.457, "relaxation": {"converged": true, "steps": 11, "energy_change_ev": -0.194, "largest_force_left_ev_per_angstrom": 0.04}, "structure_from_the_learned_potential": {"cubic_cell_side_angstrom": 10.258, "positions_angstrom": {"La": [[7.218, 6.431, 5.063], [1.37, 10.256, 0.798]], "N": [[3.025, 6.977, 9.784], [1.708, 8.573, 5.148], [3.949, 3.412, 6.404], [1.444, 3.56, 7.337], [6.411, 6.374, 7.445], [1.712, 9.203, 8.643], [2.569, 3.76, 9.739], [9.237, 9.786, 4.929], [9.878, 7.409, 3.678], [6.252, 10.129, 1.114], [5.978, 0.578, 8.986], [0.315, 0.976, 2.874], [3.671, 7.497, 7.181], [2.997, 0.408, 3.217]], "O": [[7.569, 4.376, 9.142], [1.295, 6.469, 7.794], [8.176, 3.856, 1.393], [5.207, 2.542, 3.978], [10.202, 7.86, 0.895], [2.148, 2.503, 1.894], [7.688, 1.231, 3.287], [4.157, 4.257, 1.637], [3.772, 9.585, 0.264], [0.66, 5.492, 5.383], [9.693, 7.594, 6.32], [7.594, 7.664, 1.262], [3.25, 6.161, 4.847], [0.022, 0.492, 7.26], [8.831, 4.924, 3.969], [2.539, 1.059, 6.825], [7.817, 0.545, 7.155], [6.102, 5.565, 3.415], [9.213, 1.952, 5.217], [4.243, 1.835, 0.552], [6.633, 3.891, 5.594], [8.134, 1.811, 10.056], [5.453, 8.057, 9.278], [8.96, 5.376, 7.196], [2.0, 8.25, 2.442], [4.96, 7.689, 1.533], [6.5, 8.693, 3.455], [1.927, 2.555, 4.679], [5.867, 9.053, 6.857], [5.606, 1.271, 6.107], [10.023, 3.535, 9.615], [1.329, 1.451, 9.176], [0.964, 5.72, 2.563], [4.027, 8.561, 4.438], [8.549, 9.503, 9.931], [8.555, 6.877, 9.214]], "Si": [[9.106, 0.66, 6.222], [4.943, 0.478, 0.109], [0.619, 7.325, 2.295], [10.222, 5.677, 3.93], [0.066, 6.126, 6.765], [5.332, 2.94, 5.592], [9.197, 0.933, 3.845], [5.388, 7.69, 7.684], [2.419, 2.656, 6.268], [2.594, 9.177, 3.774], [4.209, 7.964, 0.069], [8.478, 3.428, 10.153], [8.708, 7.931, 0.139], [1.207, 3.132, 8.96], [7.382, 0.406, 10.077], [6.235, 0.336, 7.312], [2.322, 7.688, 8.418], [1.489, 0.383, 7.876], [7.759, 5.747, 8.288], [10.237, 8.436, 5.02], [1.831, 1.68, 3.304], [3.28, 3.168, 0.875], [3.156, 7.592, 5.538], [6.392, 8.545, 1.876]], "Y": [[3.235, 4.925, 7.95], [5.487, 0.388, 3.841], [7.207, 3.561, 3.272], [4.128, 5.907, 2.867]]}}, "structure_relaxed_by_dft": {"cubic_cell_side_angstrom": 10.258, "positions_angstrom": {"La": [[7.184, 6.363, 5.059], [1.35, 10.236, 0.743]], "N": [[2.973, 7.033, 9.833], [1.674, 8.575, 5.161], [3.971, 3.401, 6.343], [1.502, 3.524, 7.331], [6.421, 6.371, 7.477], [1.652, 9.198, 8.582], [2.592, 3.784, 9.75], [9.209, 9.815, 4.963], [9.845, 7.42, 3.705], [6.265, 10.133, 1.102], [5.992, 0.596, 8.988], [0.329, 0.904, 2.887], [3.693, 7.538, 7.205], [3.038, 0.411, 3.245]], "O": [[7.563, 4.298, 9.1], [1.337, 6.46, 7.767], [8.209, 3.843, 1.341], [5.261, 2.511, 3.965], [10.177, 7.867, 0.921], [2.129, 2.468, 1.862], [7.701, 1.223, 3.219], [4.14, 4.232, 1.706], [3.766, 9.631, 0.206], [0.64, 5.513, 5.378], [9.68, 7.594, 6.351], [7.581, 7.676, 1.322], [3.272, 6.142, 4.91], [0.052, 0.628, 7.229], [8.809, 4.906, 3.944], [2.578, 1.04, 6.789], [7.84, 0.618, 7.192], [6.055, 5.568, 3.393], [9.173, 1.977, 5.164], [4.285, 1.879, 0.536], [6.642, 3.924, 5.562], [8.197, 1.759, 10.064], [5.453, 8.058, 9.292], [8.986, 5.377, 7.236], [1.959, 8.268, 2.471], [4.928, 7.729, 1.533], [6.469, 8.688, 3.475], [1.921, 2.529, 4.655], [5.917, 9.063, 6.886], [5.629, 1.276, 6.107], [10.053, 3.507, 9.592], [1.401, 1.445, 9.169], [0.922, 5.731, 2.575], [3.986, 8.545, 4.439], [8.522, 9.451, 9.905], [8.528, 6.802, 9.302]], "Si": [[9.115, 0.734, 6.219], [4.955, 0.505, 0.112], [0.588, 7.34, 2.33], [10.179, 5.69, 3.936], [0.075, 6.136, 6.772], [5.364, 2.953, 5.559], [9.181, 0.924, 3.824], [5.41, 7.701, 7.702], [2.453, 2.633, 6.233], [2.565, 9.191, 3.805], [4.194, 8.004, 0.063], [8.515, 3.39, 10.12], [8.676, 7.905, 0.175], [1.253, 3.13, 8.956], [7.388, 0.384, 10.06], [6.261, 0.362, 7.319], [2.327, 7.702, 8.425], [1.509, 0.405, 7.837], [7.76, 5.706, 8.309], [10.19, 8.451, 5.052], [1.834, 1.652, 3.284], [3.275, 3.179, 0.888], [3.13, 7.586, 5.56], [6.366, 8.564, 1.899]], "Y": [[3.282, 4.885, 7.9], [5.457, 0.362, 3.937], [7.193, 3.536, 3.194], [4.081, 5.926, 2.876]]}}, "run_times": ["a learned potential's quench at 7 K/ps in LAMMPS, 4 melts to a run, 4 runs (397 to 402 atoms): 4,838 to 4,909 s each on 4 vCPUs (AMD EPYC).", "a learned potential's quench of 6 small cells in LAMMPS (80 atoms): 292 s on 4 vCPUs (AMD EPYC).", "r²SCAN relaxation, 6 runs (78 to 81 atoms): 20 to 56 s each on 16 vCPUs (AMD EPYC, Intel Xeon).", "r²SCAN single point, 6 runs (78 to 81 atoms): 5 to 23 s each on 16 vCPUs (AMD EPYC, Intel Xeon).", "HSE06 single point, 6 runs (78 to 81 atoms): 11 to 23 s each on 16 vCPUs (AMD EPYC, Intel Xeon)."]}